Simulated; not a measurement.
{"series": "Adsorption of InMe3 on monoclinic HfO₂(-111), beyond DFT", "what_changes": "how the surface is ended", "about": "These values are gathered from the members' own records, and the series may have further members that aren't given here. A pair of members is compared in the methods that have both. The methods disagree on it if two put it in opposite orders, each by more than any stated margin, and it's otherwise too close to tell if one is within that margin. Signs are counted likewise. A percentage is null where the mean size is within the margin. Agreement between methods doesn't show that they're right.", "quantities": [{"quantity": "adsorption energy, in eV", "methods_and_checks": ["Plane-wave PAW DFT, with one adsorbate in a periodic slab's cell. A learned potential proposed the poses, r²SCAN+rVV10 relaxed the best, and the other functionals took its lowest structure, which they relaxed again on metals and left as it was elsewhere, so another form may be lower in them. Each value is for the lowest structure found in which the adsorbate stays whole, counted from the clean slab and the free adsorbate, and is negative for binding. A member that reacted in every start, or in effect in its lowest structure, is missing. Reactions weren't searched for and no barrier was calculated, so a member with no remark on a lower product may be only metastable too. Members can also differ in their cell, as each one's coverage shows, and unlike surfaces in their slab's thickness and in how fully they're ended. The methods beyond DFT are single points on r²SCAN+rVV10's structures. The RPA takes the whole slab and PBEsol's orbitals, and rSE adds renormalised single excitations. A CCSD(T)-corrected value is RPA+rSE's on the slab, or failing that r²SCAN+rVV10's, plus CCSD(T)'s difference from it on a capped cluster."], "members": [{"member": "bare monoclinic HfO₂(-111)", "note": "0.8 per nm²; In bonded to the surface's O at 2.16 Å; in r²SCAN+rVV10 its class is unchecked against measurements; in RPA+rSE its class is unchecked against measurements", "RPA+rSE": -1.53, "RPA": -1.31, "r²SCAN+rVV10": -1.58, "rev-vdW-DF2": -1.16, "RPBE-D3": -1.03, "HSE06-D3": -1.65, "ωB97M-V": -1.61}, {"member": "fluorinated monoclinic HfO₂(-111), with 18.3 F per nm²", "note": "0.8 per nm²; C bonded to the surface's Hf at 2.29 Å, with 1 In–C bond much stretched, with 3 Hf–F bonds of the slab opened; counted from a metastable form of the clean slab; the search also met a lower product of a reaction, at -1.41 eV in r²SCAN+rVV10; in r²SCAN+rVV10 its class is unchecked against measurements; its own record has a doubt; in RPA+rSE its class is unchecked against measurements", "RPA+rSE": -0.93, "RPA": -0.86, "rev-vdW-DF2": -0.69, "RPBE-D3": -0.44, "HSE06-D3": -1.05, "ωB97M-V": -0.99}, {"member": "hydroxylated monoclinic HfO₂(-111), with 2.3 terminal OH and 2.3 bridging OH per nm²", "note": "0.8 per nm²; C bonded to the surface's Hf at 2.41 Å; in r²SCAN+rVV10 its class is unchecked against measurements; in RPA+rSE its class is unchecked against measurements", "RPA+rSE": -1.37, "RPA": -1.1, "r²SCAN+rVV10": -1.47, "rev-vdW-DF2": -0.96, "RPBE-D3": -0.81, "HSE06-D3": -1.41, "ωB97M-V": -1.43}]}]}